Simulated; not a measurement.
{"property": "how strain changes a point defect's energies", "host": "fluorite-type CaF2", "formula": "CaF2", "defect": "La on a site of Ca", "symbol": "La_Ca", "method": "Plane-wave PAW DFT, in a supercell of 120 sites with one k-point away from Γ, Gaussian smearing of 0.01 eV and no symmetry, at 0 K and without vibrations, dispersion or spin–orbit coupling. Each charge starts from its own lowest site, structure and spin, which a search of many sites, rebonded shapes and random moves had found in r²SCAN and HSE06, without strain and with an older build. HSE06 relaxed the atoms to 0.005 eV/Å without strain, and to 0.01 at each strain of the series. DD-r²SCAN and r²SCAN each moved the atoms again, without strain. Each method has its own lattice and elastic constants, and its cutoff's middle is 510 eV in HSE06, 570 eV in DD-r²SCAN and 570 eV in r²SCAN. DD-r²SCAN is a dielectric-dependent global hybrid on r²SCAN, whose 45.6% of exact exchange is the inverse of r²SCAN's optical permittivity. G₀W₀ gives only the slope of the host's gap, on r²SCAN's orbitals and lattice and among 4×4×4 k-points. Each relaxed cell was searched for lower electronic states, with an open shell's net spin held. A strained one starts from the unstrained structure and magnetic order, so another form may come lower under strain. Dipoles come from the stress less the perfect supercell's, averaged over the defect's own symmetry. Charged formation energies have Kumagai and Oba's correction, with r²SCAN's static permittivity and its slope in the strain. Their dipoles take the band edge's own slope, in place of the program's estimated offset.", "known_error": "Against measurements, and as a share of their mean size, HSE06 missed the volumes of 12 dopants in Si, Ge, GaAs and diamond by 20% on average, the pressure shifts of 16 levels in Si, Ge, GaAs and InP by 19%, and the traceless dipoles of 6 defects in Si and diamond by 26%, with every clear sign right. Most of those levels' shifts are largely the band's own. No other host was checked, and so no oxide or nitride.", "definitions": "Strain and stress are positive in tension. The conventional cell's a lies along x and its b in the plane of x and y, and tensors are listed as xx, yy, zz, yz, xz and xy. The elastic dipole is minus the formation energy's slope in the strain, with the atoms' chemical potentials fixed. The relaxation volume is that energy's slope in the pressure, where 1 Å³ is 6.24 meV/GPa. It's the crystal's change of volume at a fixed number of sites. An atom's listed neighbours are only its nearest, and may leave out bonds that are over about a tenth longer. A charged defect's values depend on where its electrons go, and have the Fermi level tied to the valence band's top unless they name the conduction band. Where a strain splits either edge, dipoles and slopes take its mean, while the series takes the highest valence state and the lowest conduction one. Under biaxial strain the crystal is a film on the named plane with a free face, and under uniaxial stress a bar along the named direction with free sides, both by linear elasticity. Slopes are for the printed orientation under each equivalent plane or direction. The series takes at each sign the one that lowers the energy most, as if the defect could turn. Each charge is oriented and turned by itself, so the difference of two charges' printed slopes needn't be a level's.", "notes": ["By the search it can also take the charge -2 and -1, at which it wasn't strained.", "All the methods share a supercell and k-point that needn't have the host's symmetry. Where an unpaired electron has nearly equal orbitals to choose from, that can pick one or turn the dipole."], "host_crystal": {"space_group": "Fm-3m", "a_b_c_Å": {"HSE06": [5.468, 5.468, 5.468], "DD-r²SCAN": [5.404, 5.404, 5.404], "r²SCAN": [5.438, 5.438, 5.438]}, "volume_per_atom_Å3": {"HSE06": 13.62, "DD-r²SCAN": 13.15, "r²SCAN": 13.4}, "bulk_modulus_GPa": {"HSE06": 83, "DD-r²SCAN": 95, "r²SCAN": 89}, "elastic_constants_in_HSE06_GPa": {"C11": 165, "C12": 43, "C44": 32}, "band_gap_eV": {"HSE06": 9.34, "DD-r²SCAN": 12.89, "r²SCAN": 8.03}, "gap_under_pressure_meV_per_GPa": {"HSE06": 76.0, "DD-r²SCAN": 70.9, "r²SCAN": 67.1, "G₀W₀": 65.9}, "dipole_to_add_per_unit_charge_for_the_conduction_band_in_HSE06_eV": [6.3, 6.3, 6.3, 0.0, 0.0, 0.0]}, "states": [{"charge": 1, "net_spin_μB": 0, "structure_in_HSE06": {"point_group_within_0.1_Å": "m-3m", "in_words": "One La has 8 F at 2.39 Å, and lies on a site of Ca, which in the perfect crystal has 8 neighbours at a mean 2.37 Å.", "nearest_atoms_Å": ["La 0.00 0.00 0.00", "F 1.38 1.38 1.38", "F -1.38 1.38 1.38", "F -1.38 -1.38 -1.38", "F -1.38 1.38 -1.38", "F 1.38 1.38 -1.38", "F -1.38 -1.38 1.38", "F 1.38 -1.38 1.38", "F 1.38 -1.38 -1.38"]}, "Bader_charges_and_volumes_in_HSE06": "La +2.40 e and 17.1 Å³; the perfect host's Ca +1.71 e and 11.4 Å³; the perfect host's F -0.86 e and 14.6 Å³", "elastic_dipole_eV": {"HSE06": [5.2, 5.2, 5.2, 0.0, 0.0, 0.0], "DD-r²SCAN": [6.2, 6.2, 6.2, 0.0, 0.0, 0.0], "r²SCAN": [5.9, 5.9, 5.9, 0.0, 0.0, 0.0]}, "relaxation_volume_Å3": {"HSE06": 10.0, "DD-r²SCAN": 10.5, "r²SCAN": 10.5}, "relaxation_volume_with_the_Fermi_level_at_the_conduction_band_Å3": {"HSE06": 22.2, "DD-r²SCAN": 21.8, "r²SCAN": 21.2}, "slopes_of_the_formation_energy": {"meV_per_%_of_biaxial_strain": {"(0 0 1), (0 1 0), (1 0 0)": {"HSE06": -77, "DD-r²SCAN": -89, "r²SCAN": -84}}, "meV_per_%_of_strain_under_uniaxial_stress": {"[1 1 0], [1 -1 0], [1 0 -1], [0 1 1], [1 0 1], [0 1 -1]": {"HSE06": -20, "DD-r²SCAN": -25, "r²SCAN": -22}}}}, {"charge": 0, "net_spin_μB": 1, "structure_in_HSE06": {"point_group_within_0.04_Å": "4mm", "in_words": "One La has 8 F at 2.43 to 2.49 Å, and lies on a site of Ca, which in the perfect crystal has 8 neighbours at a mean 2.37 Å. The largest moments, in μB, are 0.42 on La.", "nearest_atoms_Å": ["La 0.00 0.00 0.00", "F -1.50 -1.20 -1.50", "F -1.50 -1.20 1.50", "F 1.50 -1.20 1.50", "F 1.50 -1.20 -1.50", "F 1.40 1.50 1.40", "F -1.40 1.51 1.40", "F -1.40 1.50 -1.40", "F 1.40 1.50 -1.40"]}, "Bader_charges_and_volumes_in_HSE06": "La +1.87 e and 22.9 Å³", "elastic_dipole_eV": {"HSE06": [7.6, 4.9, 7.6, 0.0, 0.0, 0.0], "DD-r²SCAN": [8.9, 5.2, 8.9, 0.0, 0.0, 0.0], "r²SCAN": [8.2, 5.7, 8.2, 0.0, 0.0, 0.0]}, "relaxation_volume_Å3": {"HSE06": 12.9, "DD-r²SCAN": 13.0, "r²SCAN": 13.3}, "slopes_of_the_formation_energy": {"meV_per_%_of_biaxial_strain": {"(0 0 1), (1 0 0)": {"HSE06": -86, "DD-r²SCAN": -91, "r²SCAN": -93}, "(0 1 0)": {"HSE06": -127, "DD-r²SCAN": -149, "r²SCAN": -132}}, "meV_per_%_of_strain_under_uniaxial_stress": {"[1 1 0], [1 -1 0], [0 1 1], [0 1 -1]": {"HSE06": -22, "DD-r²SCAN": -25, "r²SCAN": -25}, "[1 0 -1], [1 0 1]": {"HSE06": -33, "DD-r²SCAN": -41, "r²SCAN": -35}}}}], "levels": [{"transition": "(+1/0)", "above_the_valence_band_eV": {"HSE06": 8.59, "DD-r²SCAN": 11.01, "r²SCAN": 7.38}, "growth_of_its_distance_from_the_valence_band_meV_per_GPa": {"HSE06": 18, "DD-r²SCAN": 16, "r²SCAN": 17}, "growth_of_its_distance_from_the_conduction_band_meV_per_GPa": {"HSE06": 58, "DD-r²SCAN": 55, "r²SCAN": 50}}], "agreement_of_the_methods": "Each of the defect's volumes and slopes has 3 methods. Of the 11 that aren't close to zero, they agree on every sign, and their range is a median 12% of the largest size. They agree on the order of the charges' volumes.", "series_in_HSE06": {"hydrostatic_pressure": {"volume_change_%": [-1.5, 0.0, 1.5], "pressure_GPa": [1.3, 0.0, -1.21], "band_gap_eV": [9.437, 9.341, 9.246], "charge_+1": {"change_in_formation_energy_meV": [80, 0, -76], "the_same_at_the_conduction_band_meV": [176, 0, -170], "mean_distance_from_La_to_its_8_nearest_F_Å": [2.382, 2.39, 2.398]}, "charge_0": {"change_in_formation_energy_meV": [103, 0, -99], "mean_distance_from_La_to_its_8_nearest_F_Å": [2.451, 2.461, 2.469]}, "(+1/0)_above_the_valence_band_eV": [8.611, 8.588, 8.565]}, "biaxial_strain_on_(0 0 1)_unless_another_is_named": {"strain_%": [-2.0, -1.0, 0.0, 1.0, 2.0], "stress_GPa": [-3.94, -1.91, 0.0, 1.8, 3.49], "volume_change_per_unit_strain": 1.48, "band_gap_eV": [9.45, 9.402, 9.341, 9.188, 9.03], "rise_of_the_valence_top_beyond_its_mean_slope_meV": [63, 29, 0, 56, 113], "charge_+1": {"change_in_formation_energy_meV": [226, 108, 0, -19, -31], "the_same_at_the_conduction_band_meV": [335, 170, 0, -171, -342], "mean_distance_from_La_to_its_8_nearest_F_Å": [2.375, 2.383, 2.39, 2.397, 2.405]}, "charge_0": {"plane": ["(0 0 1)", "(0 0 1)", null, "(0 1 0)", "(0 1 0)"], "change_in_formation_energy_meV": [168, 85, 0, -126, -248], "mean_distance_from_La_to_its_8_nearest_F_Å": [2.445, 2.453, 2.461, 2.472, 2.483]}, "(+1/0)_above_the_valence_band_eV": [8.53, 8.564, 8.588, 8.481, 8.371]}, "uniaxial_stress_along_[1 1 0]_unless_another_is_named": {"strain_%": [-1.0, 0.0, 1.0], "stress_GPa": [-0.98, 0.0, 0.94], "volume_change_per_unit_strain": 0.38, "band_gap_eV": [9.358, 9.341, 9.302], "rise_of_the_valence_top_beyond_its_mean_slope_meV": [7, 0, 14], "charge_+1": {"change_in_formation_energy_meV": [28, 0, -5], "the_same_at_the_conduction_band_meV": [45, 0, -44], "mean_distance_from_La_to_its_8_nearest_F_Å": [2.388, 2.39, 2.392]}, "charge_0": {"direction": ["[1 1 0]", null, "[1 0 -1]"], "change_in_formation_energy_meV": [23, 0, -32], "mean_distance_from_La_to_its_8_nearest_F_Å": [2.458, 2.461, 2.463]}, "(+1/0)_above_the_valence_band_eV": [8.583, 8.588, 8.562]}}, "run_times": ["HSE06 relaxation and search for lower states of the perfect supercell, in the DFT code (120 atoms): 22 s on one H200.", "HSE06 relaxation and search for lower states, in the DFT code, 2 runs (120 atoms): 26 to 28 s each on one H100.", "HSE06 relaxations and searches for lower states under strain of the perfect supercell, in the DFT code, 5 runs (120 atoms): 42 to 66 s each on one H200.", "HSE06 relaxations and searches for lower states under strain, in the DFT code, 2 runs (120 atoms): 131 to 145 s each on one H100.", "DD-r²SCAN relaxation and search for lower states of the perfect supercell, in the DFT code (120 atoms): 37 s on one H200.", "DD-r²SCAN relaxation and search for lower states, in the DFT code, 2 runs (120 atoms): 41 to 43 s each on one H100.", "r²SCAN relaxation and search for lower states of the perfect supercell, in the DFT code (120 atoms): 142 s on 8 vCPUs (AMD EPYC).", "r²SCAN relaxation and search for lower states, in the DFT code, 2 runs (120 atoms): 122 to 319 s each on 8 vCPUs (Intel Xeon)."]}